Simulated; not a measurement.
{"formula": "AgInSnTe4", "space_group": "I-4", "property": "effective masses", "method": {"name": "r²SCAN+rVV10 without spin–orbit coupling or phonons, as the bare bands' conductivity masses, averaged over each edge's carriers at 300 K", "program": "The DFT code and BoltzTraP2 26.3.1", "known_error": "In our tests against HSE06 with spin–orbit coupling, r²SCAN's mean masses were 8% off for the electrons of 12 semiconductors and 13% off for the holes of nine, which were mostly too light."}, "notes": ["A carrier's mass is the harmonic mean over directions.", "The distance to the next band is the least at one k-point, among the states within 0.1 eV of the edge.", "Spin–orbit coupling on its heavy atoms can change the masses markedly.", "Spin–orbit coupling splits a degenerate valence top, and can make the holes' density-of-states mass lighter.", "The remaining notes are on the crystal's structure and ground state.", "r²SCAN+rVV10 puts Cu's and Ag's filled d levels too high, so such a compound's gap is typically 0.6 to 1.1 eV too narrow, and can close.", "With spin–orbit coupling a gap in r²SCAN+rVV10 is usually too narrow, so it needn't be nearer the real one than the gap without."], "values": {"electron_mass_mₑ": 0.38, "electron_masses_by_direction_mₑ": {"in the ab plane": 0.39, "along c": 0.35}, "electron_density_of_states_mass_mₑ": 0.49, "effective_density_of_conduction_states_at_300_K_per_cm3": 8.5e+18, "conduction_bottom_at": "Γ", "distance_to_the_next_conduction_band_eV": 0.42, "hole_mass_mₑ": 0.46, "hole_masses_by_direction_mₑ": {"in the ab plane": 0.43, "along c": 0.55}, "hole_density_of_states_mass_mₑ": 1.1, "effective_density_of_valence_states_at_300_K_per_cm3": 3.1e+19, "valence_top_at": "Γ", "distance_to_the_next_valence_band_eV": 0.0}, "structure": {"cell": {"a": 6.244, "c": 12.245}, "sites": [["Ag", "2a", 0, 0, 0], ["In", "2c", 0, 0.5, 0.25], ["Sn", "2b", 0, 0, 0.5], ["Te", "8g", 0.2207, 0.2768, 0.6371]], "relaxed_in": "r²SCAN+rVV10", "starting_structure": "a guess, made by putting other elements into another crystal's structure, and relaxing or resizing it with learned potentials"}, "ground_state": {"method": "r²SCAN+rVV10", "program": "dft", "energy_above_hull_meV_per_atom": 5, "magnetic_order": "none"}, "notes_on_the_results": {"notes": ["Two bands meet at the valence top, to within 5 meV."]}, "run_times": {"this_property": ["r²SCAN+rVV10 single point with band energies (7 atoms, 5×5×5 k-mesh, bands at 39 k-points): 20 s on 4 vCPUs (AMD EPYC).", "r²SCAN+rVV10 single point with band energies, 5 runs (7 atoms, 5×5×5 k-mesh): from 10 s (bands at 264 k-points) to 23 s (bands at 320 k-points) on 16 vCPUs (AMD EPYC), summing to 86 s.", "BoltzTraP2, band interpolation and Boltzmann transport (7 atoms, 5 bands, 788 irreducible k-points): 19 s on 4 vCPUs (Intel Xeon).", "Together these used 26 vCPU-minutes."]}}